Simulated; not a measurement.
{"material": "amorphous Mg₃₈Si₃₄Al₁₄La₁₄ oxide", "family": "silicate, aluminate and oxynitride glasses", "design": {"Al": 14, "Mg": 38, "Sr": 0, "La": 14, "Y": 0, "Sc": 0, "Ta": 0, "Ti": 0, "nitrogen": 0}, "nominal_atomic_percent": {"Mg": 15.32, "Si": 13.71, "Al": 5.64, "La": 5.64, "O": 59.68}, "method": "One small cell of this glass, which a learned potential quenched from the melt. r²SCAN in the DFT code relaxed the atoms without spin, in a cell whose volume the potential had set, and HSE06 was run on the result. A gap lies between a cell's highest filled and lowest empty levels at Γ, so tail and defect states count. The formation energy is from the elements' crystals and O₂ and N₂ molecules, with no correction. The quench is many orders of magnitude faster than any real melt's, and the glass has no hydrogen or pores, so a deposited film may be denser or lighter. This composition may crystallise or unmix when it is really melted.", "check_against_measurements": "None of these values has been checked against measurements.", "atoms_in_the_cell": {"Al": 5, "La": 5, "Mg": 12, "O": 49, "Si": 11}, "shows_crystalline_order": false, "formation_energy_ev_per_atom": -3.109, "r2scan_gap_ev": 4.397, "hse06_gap_ev": 5.529, "relaxation": {"converged": true, "steps": 7, "energy_change_ev": -0.092, "largest_force_left_ev_per_angstrom": 0.024}, "structure_from_the_learned_potential": {"cubic_cell_side_angstrom": 10.212, "positions_angstrom": {"Al": [[9.735, 4.717, 8.004], [3.083, 7.549, 2.02], [7.293, 0.444, 8.893], [8.623, 8.23, 2.173], [10.158, 3.333, 4.917]], "La": [[1.303, 8.794, 6.542], [7.047, 4.17, 3.537], [6.636, 3.442, 0.018], [5.59, 9.901, 2.127], [8.094, 0.4, 5.359]], "Mg": [[0.768, 6.063, 3.5], [9.968, 0.563, 2.776], [3.056, 8.559, 9.456], [2.512, 3.57, 9.53], [3.938, 5.713, 4.405], [7.933, 7.321, 8.572], [4.722, 0.026, 6.544], [9.376, 5.421, 0.856], [9.871, 0.268, 8.999], [9.669, 2.82, 0.24], [3.253, 3.265, 5.704], [5.482, 5.599, 8.023]], "O": [[6.645, 1.104, 7.385], [6.022, 9.144, 5.363], [8.051, 7.486, 5.212], [8.225, 9.272, 8.462], [9.437, 6.7, 2.458], [1.266, 4.961, 8.079], [9.122, 4.928, 4.851], [1.881, 7.71, 0.746], [6.49, 6.255, 9.637], [9.622, 7.014, 9.852], [3.696, 10.095, 0.635], [10.162, 0.643, 6.98], [0.567, 1.95, 1.695], [4.524, 2.06, 6.455], [4.285, 3.762, 4.044], [9.329, 1.949, 4.253], [3.14, 9.703, 5.531], [3.185, 5.215, 6.189], [3.992, 9.986, 8.343], [4.072, 2.321, 9.559], [2.636, 7.326, 7.814], [0.985, 9.073, 9.065], [9.608, 3.312, 6.853], [6.294, 7.12, 7.13], [9.029, 6.147, 7.233], [9.82, 9.163, 1.145], [8.195, 9.686, 3.137], [5.914, 5.255, 1.721], [2.956, 3.135, 1.879], [0.423, 6.995, 5.286], [3.551, 8.943, 3.024], [5.565, 2.26, 2.24], [5.715, 6.456, 4.6], [6.854, 2.588, 5.332], [0.992, 3.974, 3.548], [6.241, 3.796, 7.73], [0.941, 4.309, 0.834], [2.64, 6.365, 3.165], [4.527, 7.442, 0.975], [8.839, 4.333, 9.407], [1.453, 2.589, 5.888], [3.715, 5.088, 8.761], [8.283, 3.762, 1.643], [6.988, 7.839, 1.518], [5.966, 0.578, 10.023], [1.178, 9.926, 3.894], [3.564, 1.213, 3.571], [8.457, 1.508, 9.656], [1.004, 2.229, 8.745]], "Si": [[0.432, 8.162, 0.126], [4.123, 2.618, 2.894], [1.333, 3.322, 2.079], [2.77, 10.021, 3.977], [0.545, 2.159, 7.19], [5.971, 6.659, 0.923], [4.327, 0.746, 9.626], [9.175, 6.377, 5.628], [6.045, 2.536, 6.738], [6.405, 7.552, 5.577], [2.662, 5.703, 7.673]]}}, "structure_relaxed_by_dft": {"cubic_cell_side_angstrom": 10.212, "positions_angstrom": {"Al": [[9.724, 4.718, 7.979], [3.072, 7.526, 2.007], [7.284, 0.432, 8.907], [8.634, 8.227, 2.197], [10.171, 3.336, 4.91]], "La": [[1.335, 8.792, 6.555], [7.088, 4.179, 3.533], [6.626, 3.462, 0.023], [5.539, 9.867, 2.078], [8.099, 0.445, 5.378]], "Mg": [[0.753, 6.045, 3.506], [9.983, 0.562, 2.782], [3.03, 8.573, 9.464], [2.51, 3.578, 9.563], [3.941, 5.705, 4.403], [7.929, 7.322, 8.56], [4.727, 0.035, 6.55], [9.417, 5.429, 0.834], [9.852, 0.261, 8.994], [9.69, 2.809, 0.215], [3.266, 3.271, 5.73], [5.482, 5.602, 8.024]], "O": [[6.64, 1.104, 7.402], [6.037, 9.151, 5.387], [8.04, 7.471, 5.195], [8.221, 9.269, 8.463], [9.44, 6.683, 2.44], [1.259, 4.971, 8.043], [9.161, 4.943, 4.822], [1.864, 7.685, 0.74], [6.497, 6.25, 9.656], [9.625, 7.012, 9.829], [3.644, 10.12, 0.622], [10.169, 0.649, 6.981], [0.561, 1.945, 1.691], [4.517, 2.058, 6.476], [4.284, 3.746, 4.066], [9.321, 1.975, 4.228], [3.155, 9.685, 5.524], [3.215, 5.22, 6.207], [3.959, 9.988, 8.333], [4.064, 2.326, 9.54], [2.668, 7.322, 7.816], [0.986, 9.086, 9.072], [9.592, 3.302, 6.835], [6.288, 7.129, 7.139], [9.005, 6.139, 7.21], [9.81, 9.153, 1.135], [8.245, 9.68, 3.168], [5.895, 5.272, 1.74], [2.969, 3.096, 1.887], [0.415, 7.027, 5.277], [3.531, 8.925, 3.017], [5.567, 2.277, 2.239], [5.701, 6.477, 4.601], [6.845, 2.578, 5.345], [0.997, 3.961, 3.531], [6.227, 3.797, 7.735], [0.97, 4.283, 0.817], [2.632, 6.348, 3.16], [4.539, 7.472, 0.971], [8.873, 4.333, 9.411], [1.461, 2.594, 5.898], [3.705, 5.087, 8.786], [8.278, 3.778, 1.634], [6.993, 7.847, 1.53], [5.929, 0.545, 10.013], [1.187, 9.963, 3.905], [3.611, 1.189, 3.588], [8.442, 1.501, 9.669], [0.98, 2.25, 8.752]], "Si": [[0.424, 8.161, 0.115], [4.132, 2.611, 2.917], [1.347, 3.304, 2.067], [2.777, 10.019, 3.975], [0.542, 2.169, 7.195], [5.978, 6.667, 0.936], [4.292, 0.751, 9.61], [9.179, 6.385, 5.614], [6.038, 2.528, 6.757], [6.4, 7.557, 5.583], [2.671, 5.699, 7.686]]}}, "run_times": ["a learned potential's quench at 7 K/ps in LAMMPS, 4 melts to a run, 4 runs (399 to 404 atoms): 2,937 to 3,456 s each on 4 vCPUs (AMD EPYC).", "a learned potential's quench of 6 small cells in LAMMPS (82 atoms): 205 s on 4 vCPUs (AMD EPYC).", "r²SCAN relaxation, 6 runs (77 to 82 atoms): 44 to 59 s each on 16 vCPUs (Intel Xeon).", "r²SCAN single point, 6 runs (77 to 82 atoms): 8 to 14 s each on 16 vCPUs (Intel Xeon).", "HSE06 single point, 6 runs (77 to 82 atoms): 23 to 39 s each on 16 vCPUs (Intel Xeon)."]}